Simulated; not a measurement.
{"series": "Pairs of P on a site of C with a defect on a site of Si in 4H-SiC, at the charge +2", "what_changes": "the partner", "about": "These values are gathered from the members' own records, and the series may have further members that aren't given here. A pair of members is compared in the methods that have both. The methods disagree on it if two put it in opposite orders, each by more than any stated margin, and it's otherwise too close to tell if one is within that margin. Signs are counted likewise. A percentage is null where the mean size is within the margin. Agreement between methods doesn't show that they're right.", "quantities": [{"quantity": "the relaxation volume with the Fermi level tied to the conduction band's edge, in Å³", "methods_and_checks": ["Plane-wave PAW DFT, from supercells' stresses, with each method on its own lattice. Against measurements, and as a share of their mean size, HSE06 missed the volumes of 12 dopants in Si, Ge, GaAs and diamond by 20% on average, the pressure shifts of 16 levels in Si, Ge, GaAs and InP by 19%, and the traceless dipoles of 6 defects in Si and diamond by 26%, with every clear sign right. Most of those levels' shifts are largely the band's own. No other host was checked, and so no oxide or nitride."], "members": [{"member": "P on a site of Si", "note": "In the search this pair lay above its separated parts at every Fermi level, so it isn't bound, and would last only while they can't move.", "HSE06": 10.0, "DD-r²SCAN": 10.4, "r²SCAN": 10.5}, {"member": "vanadium on a site of Si", "HSE06": 12.1, "DD-r²SCAN": 12.6, "r²SCAN": 12.8}], "agreement": {"margin": 0.7, "all methods": {"on_each_member's_sign": {"agree": 2, "disagree": 0}, "on_each_pair's_order": {"agree": 1, "disagree": 0}}, "DD-r²SCAN against HSE06": {"on_each_member's_sign": {"agree": 2, "disagree": 0}, "on_each_pair's_order": {"agree": 1, "disagree": 0}, "mean_difference": 0.45, "mean_absolute_difference_as_percent_of_the_mean_size": 4.1, "mean_absolute_difference_in_changes_between_members_as_percent_of_their_mean_size": 4.8}, "r²SCAN against HSE06": {"on_each_member's_sign": {"agree": 2, "disagree": 0}, "on_each_pair's_order": {"agree": 1, "disagree": 0}, "mean_difference": 0.6, "mean_absolute_difference_as_percent_of_the_mean_size": 5.4, "mean_absolute_difference_in_changes_between_members_as_percent_of_their_mean_size": 9.5}}}]}